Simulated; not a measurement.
{"material": "P-6m2 NbN(10-11) on P-3m1 AgBiS₂(10-10)", "family": "metals on semiconductors and insulators", "design": {"substrate": "AgBiS2", "film": "NbN P-6m2", "fit": 1}, "method": "Our DFT code. r²SCAN+rVV10 with PAW at 480 eV and a dipole correction, on two stoichiometric slabs that meet at one interface, in vacuum. A metal's slab is about 12 Å thick, and another's about 18 to 22 Å, or less in the densest crystals. The learned potential PET-MAD, with D3, thins the strained film, relaxes each slab's far face, and searches the placings of a few stored endings. It moves a magnetic metal, and some other magnets, only as a whole, and those thin as a usual metal does. For up to three pairs of endings, DFT then relaxes up to 6 Å on each side of the interface, with the rest of the film rigid, and the same atoms of each slab alone. The values are those of the pair with the highest work of separation less the cost of its two cuts, which is the potential's less what the bare slabs gain in DFT. Band edges are the unstrained bulk crystals' in HSE06, plus spin–orbit shifts from r²SCAN in VASP where an element is as heavy as Cu (in a magnet, only with Se, Br, Te or I). They are lined up by the atoms' potentials in each slab's middle, and followed to the interface along any field there. Where a metal's carriers enter r²SCAN's own bands, they are read just behind the relaxed atoms. The crystals were relaxed once beforehand in VASP's r²SCAN+rVV10, and PET-MAD ranked their faces.", "check_against_measurements": {"summary": "The barriers were compared with published measurements on 249 pairs, whatever face was measured and with a pair's two barriers related by its measured gap, and were 0.45 eV off for electrons and 0.53 for holes (root mean square), with the largest misses on wide gaps. Their differences between two substrates under one metal beat predicting none, though for electrons only narrowly without the gaps of over 5 eV, but those between two metals on one substrate didn't: they were 0.44 eV off against 0.38, though 70% of those measured at 0.2 eV or more had the right sign. The works were compared with those of 62 pairs, mostly from liquid drops on ceramics or glass and then raised by 28% (the median by which the solid metals' calculated surface energies exceed their liquids' measured surface tensions), and were 0.76 J/m² too high on average, most of all on nitrides, SiC and diamond, and their differences were worse than predicting none (1.04 against 0.54 J/m²). The dipole is unchecked. Where two metals' barriers were calculated to differ by 0.65 eV or more, the measured difference was typically a third of that, so a ranking of metals is the calculation's, and may not hold in real contacts. The 25 electron barriers that were calculated at 0.6 eV or less, with 1.5 eV or more for holes, were 0.5 eV too low on average. About a fifth of the library was added after this comparison: most of its magnets, ordered alloys and semimetals, every crystal of over 24 atoms, and those with Pr, Nd or a noble gas. Eleven electron barriers with those metals, seven of them Cr's, were then 0.77 eV off, or 0.43 without Cr on BN, which was 2.2 eV too low. Three more were stopped unfinished.", "properties": {"electron barrier": {"bar": "missed, with an error in a change of substrate of 0.63 eV, against a bar of 0.40 and 1.31 for predicting no change", "least_change_taken_as_resolved": "0.65 eV"}, "hole barrier": {"bar": "missed, with an error in a change of substrate of 0.80 eV, against a bar of 0.40 and 1.71 for predicting no change", "least_change_taken_as_resolved": "0.8 eV"}}, "failed": {"a barrier's change between two metals on one substrate": "an error of 0.44 eV, against a bar of 0.40 and 0.38 for predicting no change", "work of separation": "an error in a change of 1.04 J/m², against a bar of 0.45 and 0.54 for predicting no change"}}, "known_limit": "Against measurements of liquid metals on crystals with a gap, this method's works of separation did worse than predicting no change. They are those of ideal, clean faces, and can be many times the measured ones, above all on diamond, SiC and nitrides.", "no_result": "The electrons did not reach self-consistency.", "run_times": ["r²SCAN+rVV10 potentials and edges of a bulk crystal in our DFT code (12 atoms): 5 s on 16 vCPUs (AMD EPYC).", "HSE06 band edges of a bulk crystal in our DFT code (12 atoms): 21 s on 16 vCPUs (Intel Xeon).", "a step, with no result: 388 s on 16 vCPUs (AMD EPYC).", "structure search with the learned potential PET-MAD and D3 (182 atoms): 500 s on 16 vCPUs (AMD EPYC)."]}